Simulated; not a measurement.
{"film": "amorphous In–Ti oxide (In:Ti = 5:1)", "defect": "an oxygen vacancy", "series": "Oxygen vacancies in amorphous In–Ti oxide (In:Ti = 5:1), from site to site", "method": "Plane-wave PAW DFT in our DFT code, at the one k-point (¼, ¼, ¼) and at the film's own fixed lattice. r²SCAN found the structures, with the middle of a smooth cutoff at 330 eV in the searches and then at 540 eV. HSE06, DD-PBE0 and HISS are single points at those structures, at 510 eV. DD-PBE0 has 1/ε∞ = 0.24 of exact exchange, by the film's calculated ε∞, and HISS is a double range-separated hybrid. An even number of electrons was relaxed without spin, and then tested for a lower magnetic state in r²SCAN, but in the hybrids' single points only at saddles with a narrow gap, and where Ti has about a fifth or more of r²SCAN's highest filled level. \"HSE06, relaxed\" is no single point, but has each structure converged again in HSE06. At each charge DFT relaxed starting structures about the site, and for a full shell that stayed there a learned potential proposed more. The lowest form at the site was taken, which needn't be the lowest in the cell. Where hops were searched, it then settled, step by step, into any lower minimum that it reaches with its electrons kept, either over less than 0.2 eV or, if that minimum is no hop away, by a way no higher than its lowest hop. Values are for the settled form unless they say otherwise. No search was made for single electrons on one or two Ti ions, which r²SCAN may not hold. A vacancy lies at that O site of the perfect film which is left over when all O are matched to those by the least movement, so it can move while trapped electrons stay on some of the same metals. An ionised one often settles at another site, and its main level then includes that move. Annealing, which wasn't done, would let an ionised one find lower sites and the glass close up further about it, and so raise its levels. Where no other start held two electrons, some moved metals or an O by 1 to 3 Å to make room for them, and how fast such a form arises is unknown. A hop moves an O or H by over 1.5 Å to another site, or changes what an H is bonded to. It keeps any trapped electrons at every minimum and saddle on its way, and in r²SCAN has a barrier back of at least 0.15 eV. Its barrier is r²SCAN's highest saddle over the start, with no zero-point energy or correction for images. Where it has several, those within 0.1 eV of that one were tested too, and some lower ones, as where its prefactor is large. Its rate adds the waiting time over any of them that lengthens the wait by a quarter or more in some method. An untested one may still be the slowest. A rate is along that one way, and counts no time in any minimum but the start. A hop's end may fall further. A single hop may be undone, so these aren't the activation energies of diffusion. Climbing-image nudged elastic bands (NEBs) ran towards the likeliest neighbouring minima. A saddle was sought at each hump, and any that converged was relaxed down both sides, until saddles, or NEBs with no hump, joined the two ends, or a few rounds had run. The lowest hops found are given, with each sort of end in turn. Rates are from harmonic transition-state theory with quantum modes and no thermal expansion, times Skodje and Truhlar's tunnelling factor for a parabolic barrier. A prefactor is one saddle's rate divided by exp(−barrier/kT), so it includes the zero-point energy, which the barrier leaves out. Every method's rate has r²SCAN's prefactor, in which any other mode within 15 cm⁻¹ of zero counts as 15. The modes are the whole cell's, at the lower cutoff. Structures and charges are r²SCAN's. A metal counts as bonded to O and to H within 2.65 and 2.45 Å for In and 2.55 and 2.3 Å for Ti. A bond to O is broken or made if it passes that by 0.15 Å on both sides. Coordinates are in Å from the O, the vacant site, the H or the middle of two H.", "film's_making": "The film is modelled by 6 cubic and periodic cells of 155 atoms, with no surface and no hydrogen of their own. They're fully oxidised (In at +3, Ti at +4), so no cation dopes them, and they have no carriers. A learned potential cooled each from a melt, at 30 K/ps from 1,900 to 700 K, at no pressure. Its cations began mixed at random, and cells so small can't show whether they would separate. 1 more of this film's cells was dropped for beginning to crystallise. r²SCAN relaxed the cells to zero pressure, though a cube keeps a shear stress, mostly of 1 to 2 GPa, and aged them: it put a vacancy (neutral, and +2) or a proton at each O, or a hydride beside each metal atom, relaxed, undid that and relaxed again, and kept forms that were over 0.04 eV lower with no O–O or metal–metal bond. A wider search can still find lower ones. A sputtered or ALD film isn't made so, and its structure may differ.", "known_errors": "A random sample of defects was repeated, across some tens of amorphous oxides of In or Sn with various other cations. At the same structures, 55 r²SCAN barriers differed in VASP by 0.04 eV (root mean square; 5% of their mean). Against the RPA at the same structures, 227 barriers differed by 14% of their mean in r²SCAN, 8% in HSE06, 7% in DD-PBE0 and 18% in HISS (root mean squares). On average r²SCAN's were 7% lower, and HISS's 7% higher. The following tests are of the same methods in amorphous In–Ga–Zn oxides, and not in this film. At 34 sites r²SCAN's search was repeated with twice the effort and another seed. Of their 50 lowest barriers, 37 stayed within 0.05 eV. The rest moved by a median of 24%, and three several-fold, mostly as the defect began in another form. At the full cutoff and with opposite finite differences, 12 hops' r²SCAN prefactors moved by 0.08 of a decade (root mean square; 20%), but the harmonic approximation itself wasn't tested. Converged again in cells eight times as large, in r²SCAN at the lower cutoff, 61 barriers moved by 0.10 eV (root mean square; 12% of their mean), and most where the defect rearranges the film widely. Nine more had saddles whose filled level lay over r²SCAN's conduction edge or within 0.3 eV of it, and at least four of those ionised. Even with their electrons kept at the defect, the nine fell by 25% on average (17% in HSE06 at those structures), and two by over 75%. ", "lab_check": "Nothing that this method gives for defects in this film has been checked against measurements. Against six measured amorphous oxides with Sn or Mg, HSE06's gaps were on average 31% too narrow, and HISS's and DD-PBE0's 12 and 15% off (root mean squares). What follows is of the same method in oxides of In, Ga and Zn alone. We found no measured barrier or rate that is known to be this defect's, so these values are unchecked. Models of films' anneals and transistors' drift that were built on like calculations have missed their tests against measurements.", "cell": {"atoms": "In50 Ti10 O95", "side_Å": 12.68, "film's_density_g/cm³": 6.37}, "site": "cell 6, site 74 (In4), an O that was chosen at random, apart from its cell's others", "charges": [{"charge": "+2", "start": {"vacant_O_site_in_the_perfect_film,_which_isn't_the_chosen_one": {"its_metals_(and_how_many_O_each_has)": "In at 2.11 Å (5 O), In at 2.16 Å (5 O), In at 2.40 Å (6 O), In at 2.62 Å (6 O)", "Bader_charge_e": -1.26, "electron's_potential_energy_over_the_mean_at_O_eV": 0.23}}, "search": "14 relaxations at neighbouring places, 17 NEBs and 18 saddles", "hops": [{"hop": "the vacancy moves", "saddles_on_the_way": 1, "film's_change": {"furthest_move": "O by 1.89 Å", "move_over_0.5_Å": "2 O and 1 In", "bonds_broken": "3 In–O and 1 Ti–O", "bonds_made": "4 In–O"}, "saddle": {"its_unstable_mode_moves_most": "O", "moving_O's_metals": "In at 2.05 Å (6 O), In at 2.09 Å (5 O)", "atoms_within_3.5_Å_of_the_moving_O_xyz": "O 0.00 0.00 0.00; In -0.73 -1.75 0.77; In 0.15 -0.11 -2.09; In 0.72 2.39 1.57; O 0.80 -2.14 -1.88; In 2.74 -0.77 1.06; O -1.34 2.56 1.07; O -2.57 -0.56 1.65; O 1.02 2.95 -0.50; O 1.60 -2.46 1.20; O 2.27 1.00 2.03; O -2.50 -1.98 -0.59; O -0.63 1.86 -2.58; Ti -3.43 -0.32 -0.29; In 2.67 1.96 -1.09; O 2.01 0.65 -2.79", "imaginary_wavenumber_cm⁻¹": 59}, "end": {"metals_about_the_emptied_site": "In2Ti"}, "end_over_the_start_eV": {"r²SCAN": 0.22, "HSE06": 0.22, "DD-PBE0": 0.22, "HISS": 0.29, "HSE06, relaxed": 0.21}, "barrier_eV": {"r²SCAN": 0.57, "HSE06": 0.57, "DD-PBE0": 0.57, "HISS": 0.64, "HSE06, relaxed": 0.56}, "barrier's_range_across_methods": {"eV": 0.08, "percent_of_their_mean": 14}, "zero-point_change_eV": -0.01, "rates": {"100 °C": {"prefactor_THz": 21.0, "log10_of_the_rate_per_second": {"r²SCAN": 5.6, "HSE06": 5.6, "DD-PBE0": 5.7, "HISS": 4.7, "HSE06, relaxed": 5.8}, "range_in_decades": 1.1}, "250 °C": {"prefactor_THz": 22.0, "log10_of_the_rate_per_second": {"r²SCAN": 7.8, "HSE06": 7.9, "DD-PBE0": 7.9, "HISS": 7.2, "HSE06, relaxed": 8.0}, "range_in_decades": 0.8}, "400 °C": {"prefactor_THz": 22.0, "log10_of_the_rate_per_second": {"r²SCAN": 9.1, "HSE06": 9.1, "DD-PBE0": 9.1, "HISS": 8.6, "HSE06, relaxed": 9.2}, "range_in_decades": 0.6}}}, {"hop": "the vacancy moves", "saddles_on_the_way": 3, "film's_change": {"furthest_move": "O by 2.70 Å", "move_over_0.5_Å": "7 O and 3 In", "bonds_broken": "6 In–O and 2 Ti–O", "bonds_made": "7 In–O and 3 Ti–O"}, "saddle": {"its_unstable_mode_moves_most": "O", "moving_O's_metals": "In at 2.06 Å (5 O), In at 2.07 Å (5 O), Ti at 2.35 Å (5 O), In at 2.51 Å (6 O)", "atoms_within_3.5_Å_of_the_moving_O_xyz": "O 0.00 0.00 0.00; In -1.50 -0.28 1.39; In -0.10 -0.90 -1.86; Ti 1.12 2.05 -0.22; O 1.99 0.88 1.08; In 1.99 -1.22 0.93; O 1.98 -1.48 -1.27; O -0.43 2.76 0.42; O -1.59 0.54 -2.37; In -2.10 2.05 -1.06; O -1.36 -2.39 1.55; O -0.81 0.94 2.94; O -1.41 -2.48 -1.54; O 0.82 2.41 -2.02; O -3.06 0.99 0.53", "imaginary_wavenumber_cm⁻¹": 91}, "end": {"metals_about_the_emptied_site": "In3"}, "end_over_the_start_eV": {"r²SCAN": 0.11, "HSE06": 0.12, "DD-PBE0": 0.12, "HISS": 0.13, "HSE06, relaxed": 0.12}, "barrier_eV": {"r²SCAN": 0.77, "HSE06": 0.79, "DD-PBE0": 0.79, "HISS": 0.86, "HSE06, relaxed": 0.78}, "barrier's_range_across_methods": {"eV": 0.09, "percent_of_their_mean": 11}, "zero-point_change_eV": -0.01, "rates": {"100 °C": {"prefactor_THz": 16.0, "log10_of_the_rate_per_second": {"r²SCAN": 2.8, "HSE06": 2.5, "DD-PBE0": 2.6, "HISS": 1.6, "HSE06, relaxed": 2.7}, "range_in_decades": 1.2}, "250 °C": {"prefactor_THz": 16.0, "log10_of_the_rate_per_second": {"r²SCAN": 5.8, "HSE06": 5.6, "DD-PBE0": 5.6, "HISS": 4.9, "HSE06, relaxed": 5.7}, "range_in_decades": 0.8}, "400 °C": {"prefactor_THz": 16.0, "log10_of_the_rate_per_second": {"r²SCAN": 7.4, "HSE06": 7.3, "DD-PBE0": 7.3, "HISS": 6.8, "HSE06, relaxed": 7.3}, "range_in_decades": 0.7}}}, {"hop": "the vacancy moves", "saddles_on_the_way": 2, "film's_change": {"furthest_move": "O by 3.33 Å", "move_over_0.5_Å": "5 O and 1 In", "bonds_broken": "7 In–O", "bonds_made": "6 In–O"}, "saddle": {"its_unstable_mode_moves_most": "O", "moving_O's_metals": "In at 2.10 Å (6 O), In at 2.24 Å (5 O), In at 2.38 Å (6 O), In at 2.44 Å (6 O)", "atoms_within_3.5_Å_of_the_moving_O_xyz": "O 0.00 0.00 0.00; In -1.10 -1.56 -0.86; In 0.20 2.23 -0.11; In 2.26 -0.56 -0.51; In 0.97 0.07 2.24; O 1.96 1.36 0.54; O 1.22 -2.39 -0.58; O -1.77 0.58 -2.47; O -3.04 -0.55 0.02; O -1.57 2.51 0.95; O -1.14 -2.81 0.84; O 2.44 -1.25 1.59; O -1.05 0.01 3.06", "imaginary_wavenumber_cm⁻¹": 44}, "end": {"metals_about_the_emptied_site": "In4"}, "end_over_the_start_eV": {"r²SCAN": 0.82, "HSE06": 0.81, "DD-PBE0": 0.81, "HISS": 0.94}, "barrier_eV": {"r²SCAN": 1.19, "HSE06": 1.26, "DD-PBE0": 1.25, "HISS": 1.48, "HSE06, relaxed": 1.25}, "barrier's_range_across_methods": {"eV": 0.28, "percent_of_their_mean": 22}, "zero-point_change_eV": -0.04, "rates": {"100 °C": {"prefactor_THz": 49.0, "log10_of_the_rate_per_second": {"r²SCAN": -2.4, "HSE06": -3.4, "DD-PBE0": -3.2, "HISS": -6.3, "HSE06, relaxed": -3.2}, "range_in_decades": 3.8}, "250 °C": {"prefactor_THz": 46.0, "log10_of_the_rate_per_second": {"r²SCAN": 2.2, "HSE06": 1.5, "DD-PBE0": 1.6, "HISS": -0.6, "HSE06, relaxed": 1.6}, "range_in_decades": 2.7}, "400 °C": {"prefactor_THz": 44.0, "log10_of_the_rate_per_second": {"r²SCAN": 4.7, "HSE06": 4.2, "DD-PBE0": 4.3, "HISS": 2.6, "HSE06, relaxed": 4.3}, "range_in_decades": 2.1}}, "notes": ["At the end, relaxing in HSE06 led to another structure, with a move of 0.8 Å, so that has no value."]}]}, {"charge": "0", "start": {"vacant_O_site_in_the_perfect_film": {"its_metals_(and_how_many_O_each_has)": "In at 2.07 Å (5 O), In at 2.27 Å (6 O), In at 2.30 Å (6 O), In at 2.31 Å (6 O)", "Bader_charge_e": -1.29, "electron's_potential_energy_over_the_mean_at_O_eV": -0.27}, "trapped_electrons": {"of_the_highest_filled_level": "In with 3 O has 19% (and gains 0.64 e), In with 4 O has 15% (and gains 0.48 e)", "closest_of_those_metals": "In–In at 2.80 Å, against 3.62 in the perfect film"}}, "search": "13 relaxations at neighbouring places, 14 NEBs and 17 saddles", "ionising": "It can give electrons to the conduction band. In r²SCAN the lowest such way found has its top 0.37 eV over the start. That is only an upper bound, and has no rate, since the band lies well over its true edge at this k-point. That way is lower than any hop that was found at this charge, so in r²SCAN it would probably ionise first.", "hops": [{"hop": "the vacancy moves", "saddles_on_the_way": 3, "film's_change": {"furthest_move": "O by 3.29 Å", "move_over_0.5_Å": "9 O and 1 In", "bonds_broken": "6 In–O", "bonds_made": "9 In–O"}, "saddle": {"its_unstable_mode_moves_most": "O", "moving_O's_metals": "In at 1.98 Å (3 O), In at 2.07 Å (6 O)", "atoms_within_3.5_Å_of_the_moving_O_xyz": "O 0.00 0.00 0.00; In 0.89 1.51 -0.92; In 0.65 -1.83 0.72; O -0.40 -0.82 2.53; In 0.12 1.38 2.45; O -1.08 -2.61 -0.36; O 2.74 -1.10 0.48; O -1.91 1.58 1.96; O -3.16 -0.03 0.14; In -2.45 -0.53 2.02; In -2.51 2.06 -0.04", "imaginary_wavenumber_cm⁻¹": 138}, "end": {"trapped_electrons": {"of_the_highest_filled_level": "In with 3 O has 28% (and gains 0.89 e), In with 4 O has 7% (and gains 0.25 e)", "closest_of_those_metals": "In–In at 2.99 Å, against 3.56 in the perfect film"}, "metals_about_the_emptied_site": "In3"}, "end_over_the_start_eV": {"r²SCAN": 0.18, "HSE06": 0.29, "DD-PBE0": 0.29, "HISS": 0.26}, "barrier_eV": {"r²SCAN": 2.17, "HSE06": 2.26, "DD-PBE0": 2.27, "HISS": 2.34, "HSE06, relaxed": 2.32}, "barrier's_range_across_methods": {"eV": 0.16, "percent_of_their_mean": 7}, "zero-point_change_eV": -0.02, "rates": {"100 °C": {"prefactor_THz": 1.3, "log10_of_the_rate_per_second": {"r²SCAN": -17.2, "HSE06": -18.4, "DD-PBE0": -18.5, "HISS": -19.5, "HSE06, relaxed": -19.3}, "range_in_decades": 2.2}, "250 °C": {"prefactor_THz": 1.2, "log10_of_the_rate_per_second": {"r²SCAN": -8.9, "HSE06": -9.7, "DD-PBE0": -9.8, "HISS": -10.4, "HSE06, relaxed": -10.3}, "range_in_decades": 1.6}, "400 °C": {"prefactor_THz": 1.1, "log10_of_the_rate_per_second": {"r²SCAN": -4.2, "HSE06": -4.9, "DD-PBE0": -4.9, "HISS": -5.4, "HSE06, relaxed": -5.3}, "range_in_decades": 1.2}}, "notes": ["At the end, relaxing in HSE06 led to another structure, with a move of 0.7 Å, so that has no value."]}], "notes": ["The search went on past any minimum in which its electrons stayed on the same two metals, or in the same lone pair of a Sn, Sb or Ge, and counted that as its own site."]}], "note_on_the_runs": "A run of rough relaxations has up to four, with the time of all and the steps of the longest.", "run_times": ["rough r²SCAN relaxations of a search, in our DFT code, 8 runs (154 atoms): 125 to 1,439 s each on 4 vCPUs (AMD EPYC, Intel Xeon).", "rough r²SCAN bands, with their saddles and descents, in our DFT code, 31 runs (154 atoms): 183 to 6,435 s each on 4 vCPUs (AMD EPYC, Intel Xeon).", "r²SCAN saddle search and single point, in our DFT code, 5 runs (154 atoms): 281 to 754 s each on 8 vCPUs (AMD EPYC, Intel Xeon).", "single points in HSE06, DD-PBE0, HISS, with the search for lower states, in our DFT code, 8 runs (154 atoms): 41 to 81 s each on one H100.", "HSE06 saddle search and single point, in our DFT code, 4 runs (154 atoms): 27 to 38 s each on one H100.", "r²SCAN relaxation and single point, in our DFT code, 4 runs (154 atoms): 359 to 614 s each on 8 vCPUs (AMD EPYC, Intel Xeon).", "HSE06 relaxation and single point, in our DFT code, 4 runs (154 atoms): 25 to 40 s each on one H100.", "the whole cell's rough r²SCAN force constants, by finite differences, in our DFT code, 6 runs (154 atoms): 2,891 to 6,243 s each on 16 vCPUs (AMD EPYC, Intel Xeon)."]}